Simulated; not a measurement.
{"material": "P2₁/m HfSe₃(001) on P-4m2 Si₃Ge(112) [diamond structure (110)]", "family": "junctions of semiconductors and insulators", "design": {"substrate": "Si3Ge", "film": "HfSe3", "fit": 1}, "method": "One abrupt interface between two stoichiometric slabs in vacuum, at 0 K, with the film strained to the substrate. Indices are on the axes of each space group's standard setting. Each crystal was relaxed beforehand in r²SCAN+rVV10 in VASP. The learned potential PET-MAD ranked its faces and endings, and with D3 chose the arrangement, and but for magnetic metals and some other magnets set the film's thinning and inner displacements and each slab's far face, which DFT holds as they are. r²SCAN+rVV10 in our DFT code (PAW, 480 eV, dipole correction) relaxed up to 6 Å on each side of the interface, and the same atoms of each slab alone, for up to three pairs of endings. The values are those of the pair with the highest work of separation less the cost of its two cuts, which is the potential's less what the bare slabs gain in DFT. Band edges are those of the unstrained bulk crystals in HSE06, plus any spin–orbit shift from r²SCAN in VASP, lined up by the atoms' potentials in each slab's middle, and followed to the interface along any field there.", "check_against_measurements": {"summary": "The valence offsets were compared with published measurements on 103 pairs, whatever face was measured, and the conduction offsets on 40, many of them derived from measured gaps. They were 0.91 and 0.93 eV off (root mean square). Half of the valence offsets were within 0.38 eV, but 19 missed by over 1 eV, and the worst by 3.9 eV. Sorted afterwards, those with a face that is said to be made neutral by a partly filled plane, or with a warning of a field, did no better than predicting no change, and those with a gap of over 6 eV were about 1.2 eV off. The work and the dipole are unchecked. About a fifth of the library was added after this comparison: most of its magnets, ordered alloys and semimetals, every crystal of over 24 atoms, and those with Pr, Nd or a noble gas.", "properties": {"valence offset": {"bar": "missed, with a mean error in a change of 0.92 eV, against a bar of 0.35 and 1.76 for predicting no change", "least_change_taken_as_resolved": "0.95 eV"}, "conduction offset": {"bar": "missed, with a mean error in a change of 0.70 eV, against a bar of 0.35 and 1.42 for predicting no change", "least_change_taken_as_resolved": "0.95 eV"}}}, "warnings": ["Si₃Ge is a small ordered cell, which stands for a crystal whose mixed atoms are usually disordered. Its gap and band edges may differ from a random one's by a few tenths of an eV.", "Nothing tests how far the two crystals would react in time, or whether this interface could be grown. Other faces, endings or oxygen contents can give very different values."], "caution": "Some of these results are doubtful; see the notes after them.", "substrate": {"formula": "Si3Ge", "space_group": "P-4m2", "lattice_lengths_A": [3.868, 3.868, 5.496], "face": "(112)", "cells_in_the_ending": 1, "outer_planes_before_relaxing": "Si₃Ge, Si₃Ge at 2.0 Å", "on_the_relaxed_bare_face": "each element's outermost atom lies at a depth of 0.0 Å for Ge and 0.3 Å for Si", "hse06_gap_eV": 0.82, "r2scan_rvv10_gap_without_spin_orbit_coupling_eV": 0.47, "spin_orbit_coupling_included": true, "bare_ionisation_energy_eV": 5.23, "bare_electron_affinity_eV": 4.41}, "film": {"formula": "HfSe3", "space_group": "P2_1/m", "lattice_lengths_A": [5.377, 3.723, 9.495], "face": "(001)", "cells_in_the_ending": 1, "outer_planes_before_relaxing": "Se₂, Hf at 1.6 Å, Se at 2.6 Å", "on_the_relaxed_bare_face": "each element's outermost atom lies at a depth of 0.0 Å for Se and 1.6 Å for Hf", "note": "The lattice lengths are the unstrained crystal's, and the bare levels the strained film's.", "hse06_gap_eV": 0.83, "r2scan_rvv10_gap_without_spin_orbit_coupling_eV": 0.45, "spin_orbit_coupling_included": true, "bare_ionisation_energy_eV": 5.73, "bare_electron_affinity_eV": 4.9}, "fit": "2 cells of HfSe₃(001) on 1 of Si₃Ge(112), with [100] along [1-10], in 42.4 Å² and 100 atoms; the film is strained by +4.1% and +1.7% in the plane and −1.2% along its normal", "values": {"valence_offset_eV": -0.39, "conduction_offset_eV": -0.38, "work_of_separation_J_per_m2": 1.62, "shortest_distance_across_A": 2.23, "interface_dipole_eV": 0.11, "alignment": "staggered (type II), with the lower conduction edge in HfSe₃ and the higher valence edge in Si₃Ge"}, "standard_errors": {"valence_offset_eV": 0.2, "conduction_offset_eV": 0.2, "interface_dipole_eV": 0.2}, "definitions": {"valence_offset_eV": "The film's valence edge less the substrate's.", "conduction_offset_eV": "The film's conduction edge less the substrate's.", "work_of_separation_J_per_m2": "The energy to part the interface into two relaxed slabs, with the film still strained.", "shortest_distance_across_A": "The shortest distance between an atom of the substrate and one of the film.", "interface_dipole_eV": "How far joining raises the film's levels against the substrate's, from where a common vacuum level puts them.", "standard_errors": "Rough allowances for tied endings, a field in a slab, charge in r²SCAN's bands or a semimetal's gap on the k-mesh. They aren't statistical, and leave out the method's own error."}, "search": ["the learned potential PET-MAD, with D3's dispersion, relaxed 32 placings, and has a work of separation of 1.62 J/m² for this one", "Si₃Ge ends, before relaxing and in one cell of its face, in Si₃Ge, Si₃Ge at 2.0 Å", "HfSe₃ ends, before relaxing and in one cell of its face, in Se₂, Hf at 1.6 Å, Se at 2.6 Å", "Si₃Ge's indices are on its ordered cell's axes, and its (112) is the (110) face of its parent diamond structure", "the far face of Si₃Ge, away from the interface, is capped with hydrogen, which the count of atoms includes"], "other_endings": [], "bonding": "shortest distance across 2.23 Å (Se–Si, the film's atom first); contacts within 1.17 times their covalent radii and 0.7 Å of both atoms' shortest: Se–Si 7.1 per nm² at 2.23–2.36 Å, Se–Ge 2.4 per nm² at 2.45 Å", "structure": {"cell_A": [[5.47, 0.0, 0.0], [0.0, 7.754, 0.0], [0.0, 0.0, 64.0]], "symbols": "Si Ge Si Si Si Ge Si Si Si Ge Si Si Si Ge Si Si Si Ge Si Si Si Ge Si Si Si Ge Si Si Si Ge Si Si Si Ge Si Si Si Ge Si Si Si Ge Si Si Si Ge Si Si H H H H Se Se Hf Se Se Hf Se Se Se Se Hf Se Se Hf Se Se Se Se Hf Se Se Hf Se Se Se Se Hf Se Se Hf Se Se Se Se Hf Se Se Hf Se Se Se Se Hf Se Se Hf Se Se", "substrate_atoms": 52, "positions_from_the_learned_potential_A": [[1.41, 3.8, 8.55], [2.72, 5.78, 8.57], [2.72, 1.87, 8.58], [1.35, 7.72, 8.59], [4.11, 1.85, 10.47], [0.01, 3.82, 10.48], [5.47, 7.69, 10.5], [4.1, 5.77, 10.51], [1.37, 7.66, 12.4], [2.73, 1.87, 12.42], [2.74, 5.75, 12.43], [1.37, 3.84, 12.44], [4.1, 5.72, 14.34], [0.0, 7.68, 14.36], [0.0, 3.8, 14.36], [4.1, 1.89, 14.38], [1.37, 3.79, 16.28], [2.74, 5.75, 16.3], [2.74, 1.88, 16.3], [1.37, 7.71, 16.32], [4.1, 1.86, 18.22], [0.0, 3.82, 18.24], [0.0, 7.7, 18.24], [4.1, 5.78, 18.25], [1.37, 7.69, 20.15], [2.74, 1.89, 20.17], [2.74, 5.77, 20.17], [1.37, 3.85, 20.19], [4.1, 5.76, 22.09], [0.0, 7.72, 22.11], [0.0, 3.84, 22.11], [4.1, 1.92, 22.13], [1.37, 3.83, 24.03], [2.74, 5.79, 24.05], [2.74, 1.91, 24.05], [1.37, 7.75, 24.07], [4.12, 1.88, 25.93], [0.01, 3.84, 26.02], [0.01, 7.72, 26.01], [4.12, 5.81, 25.98], [1.4, 7.7, 27.95], [2.73, 1.91, 27.85], [2.73, 5.78, 27.84], [1.39, 3.87, 28.01], [4.09, 5.75, 29.71], [5.39, 7.71, 29.85], [5.4, 3.85, 29.9], [4.12, 1.93, 29.73], [0.53, 3.8, 7.34], [3.62, 5.8, 7.33], [3.58, 1.84, 7.36], [0.48, 7.72, 7.37], [3.7, 5.76, 56.67], [0.58, 5.8, 56.67], [4.88, 3.84, 55.1], [2.15, 3.84, 54.13], [4.88, 5.78, 53.17], [2.15, 5.78, 52.21], [0.97, 3.94, 50.62], [3.31, 3.74, 50.6], [4.97, 5.86, 47.38], [1.84, 5.7, 47.37], [0.67, 3.84, 45.78], [3.4, 3.84, 44.82], [0.67, 5.78, 43.86], [3.4, 5.78, 42.9], [2.22, 3.94, 41.32], [4.56, 3.74, 41.29], [0.75, 5.86, 38.08], [3.09, 5.7, 38.07], [1.92, 3.84, 36.48], [4.6, 3.84, 35.45], [1.87, 5.78, 34.59], [4.43, 5.78, 33.55], [2.81, 5.79, 31.53], [0.32, 3.85, 32.22], [3.7, 1.88, 56.67], [0.58, 1.92, 56.67], [4.88, 7.72, 55.1], [2.15, 7.72, 54.13], [4.88, 1.9, 53.17], [2.15, 1.9, 52.21], [0.97, 0.06, 50.62], [3.31, 7.62, 50.6], [4.97, 1.98, 47.38], [1.84, 1.82, 47.37], [0.67, 7.72, 45.78], [3.4, 7.72, 44.82], [0.67, 1.9, 43.86], [3.4, 1.9, 42.9], [2.22, 0.06, 41.32], [4.56, 7.62, 41.29], [0.75, 1.98, 38.08], [3.09, 1.82, 38.07], [1.92, 7.72, 36.48], [4.6, 7.72, 35.45], [1.87, 1.9, 34.59], [4.44, 1.9, 33.55], [2.81, 1.91, 31.53], [0.32, 7.71, 32.25]], "relaxed_positions_A": [[1.41, 3.8, 8.55], [2.72, 5.78, 8.57], [2.72, 1.87, 8.58], [1.35, 7.72, 8.59], [4.11, 1.85, 10.47], [0.01, 3.82, 10.48], [5.47, 7.69, 10.5], [4.1, 5.77, 10.51], [1.37, 7.66, 12.4], [2.73, 1.87, 12.42], [2.74, 5.75, 12.43], [1.37, 3.84, 12.44], [4.1, 5.72, 14.34], [0.0, 7.68, 14.36], [0.0, 3.8, 14.36], [4.1, 1.89, 14.38], [1.37, 3.79, 16.28], [2.74, 5.75, 16.3], [2.74, 1.88, 16.3], [1.37, 7.71, 16.32], [4.1, 1.86, 18.22], [0.0, 3.82, 18.24], [0.0, 7.7, 18.24], [4.1, 5.78, 18.25], [1.37, 7.69, 20.15], [2.74, 1.89, 20.17], [2.74, 5.77, 20.17], [1.37, 3.85, 20.19], [4.1, 5.76, 22.09], [0.0, 7.72, 22.11], [0.0, 3.84, 22.11], [4.1, 1.92, 22.13], [1.37, 3.83, 24.03], [2.74, 5.79, 24.05], [2.74, 1.91, 24.05], [1.37, 7.75, 24.07], [4.12, 1.89, 25.94], [0.01, 3.84, 26.02], [0.01, 7.72, 26.02], [4.12, 5.8, 25.98], [1.41, 7.7, 27.95], [2.73, 1.91, 27.85], [2.73, 5.78, 27.85], [1.39, 3.87, 28.01], [4.09, 5.75, 29.72], [5.4, 7.71, 29.83], [5.41, 3.85, 29.88], [4.13, 1.93, 29.74], [0.53, 3.8, 7.34], [3.62, 5.8, 7.33], [3.58, 1.84, 7.36], [0.48, 7.72, 7.37], [3.66, 5.76, 56.67], [0.54, 5.8, 56.68], [4.83, 3.84, 55.1], [2.11, 3.84, 54.13], [4.84, 5.78, 53.17], [2.1, 5.78, 52.21], [0.93, 3.94, 50.62], [3.26, 3.75, 50.6], [4.93, 5.86, 47.38], [1.8, 5.7, 47.37], [0.62, 3.84, 45.79], [3.36, 3.84, 44.82], [0.62, 5.78, 43.86], [3.35, 5.78, 42.9], [2.18, 3.94, 41.32], [4.52, 3.75, 41.29], [0.71, 5.86, 38.08], [3.05, 5.7, 38.07], [1.88, 3.84, 36.48], [4.57, 3.84, 35.47], [1.83, 5.78, 34.59], [4.43, 5.78, 33.56], [2.8, 5.78, 31.54], [0.3, 3.85, 32.22], [3.66, 1.88, 56.67], [0.54, 1.92, 56.68], [4.83, 7.72, 55.1], [2.11, 7.72, 54.13], [4.84, 1.9, 53.17], [2.1, 1.9, 52.21], [0.93, 0.06, 50.62], [3.26, 7.62, 50.6], [4.93, 1.98, 47.38], [1.8, 1.82, 47.37], [0.62, 7.72, 45.79], [3.36, 7.72, 44.82], [0.62, 1.9, 43.86], [3.35, 1.9, 42.9], [2.18, 0.06, 41.32], [4.52, 7.62, 41.29], [0.71, 1.98, 38.08], [3.05, 1.82, 38.07], [1.88, 7.72, 36.48], [4.57, 7.72, 35.48], [1.83, 1.9, 34.59], [4.43, 1.9, 33.55], [2.81, 1.9, 31.54], [0.3, 7.72, 32.26]], "largest_force_eV_per_A": 0.035}, "notes_on_the_results": {"warnings": ["Alone, the slab of Si₃Ge has states deep in its gap, as a face that isn't fully reconstructed does. Its bare levels, the dipole and the work may therefore be far from a real surface's, and so may the line-up where the crystals hardly bond.", "In the slab of HfSe₃, the elements' potentials have shifted from the bulk's by amounts that differ by 0.29 eV, and their mean places its edges.", "In r²SCAN's narrower gaps the two crystals' bands overlap, so charge that passes between them may make the offsets too small.", "The joined cell has rearranged, moving an atom of Se in HfSe₃ by 2.0 Å, and another search could end elsewhere.", "The crystals have begun to react or mix, and the values include that. These atoms have lost at least half of their shortest bonds to their own crystal, and are bonded to the other: 3 Se of HfSe₃ (from Se to Si) and 1 Se of HfSe₃ (from Se to Ge)."]}, "run_times": ["structure search with the learned potential PET-MAD and D3 (100 atoms): 204 s on 16 vCPUs (AMD EPYC).", "r²SCAN+rVV10 potentials and edges of a bulk crystal in our DFT code, 2 runs (4 to 8 atoms): 4 to 6 s each on 16 vCPUs (AMD EPYC).", "HSE06 band edges of a bulk crystal in our DFT code, 2 runs (4 to 8 atoms): 7 to 15 s each on 16 vCPUs (AMD EPYC).", "r²SCAN+rVV10 relaxation of a slab in our DFT code, 3 runs (48 to 100 atoms): 54 to 133 s each on 16 vCPUs (AMD EPYC).", "r²SCAN+rVV10 single point of a slab in our DFT code, 3 runs (48 to 100 atoms): 33 to 208 s each on 16 vCPUs (AMD EPYC, Intel Xeon)."]}